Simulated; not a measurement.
{"subject": "a clean grain boundary", "material": "ZrN (rock salt)", "boundary": "Σ3 (11-1)/(-1-15)[1-10] asymmetric tilt boundary", "method": "Plane-wave PAW DFT in our DFT code, at 0 K, without vibrations or spin–orbit coupling. The cell is a periodic bicrystal of 124 atoms, with two equivalent boundaries about 14 Å apart. r²SCAN relaxed its atoms (to 0.01 eV/Å, from a shaken start in place of the program's test for saddles) and its third vector, with the other two held at r²SCAN's bulk lattice. The boundary's energy is the bicrystal's excess over the perfect crystal, on the same k-points in the plane. The work of separation is the energy to part one boundary into two faces in the same repeat, so it has no plastic work and no larger reconstruction. The faces are as the cut leaves them, and may keep part of the boundary. r²SCAN relaxed the faces on a coarser mesh, and their energy is on the bicrystal's. The values in PBEsol and RPBE are single points on r²SCAN's structures, scaled evenly to each method's own bulk volume. The bicrystal's mesh has 60 k-points, a Gaussian smearing of 0.15 eV is extrapolated to none, and the smooth cutoff's middle is 510 eV in r²SCAN, 480 eV in PBEsol and 480 eV in RPBE. The search for lower electronic states was on for these energies.", "search": "Potentials only proposed the structures. 835 trials, many with annealing, varied the grains' slide and the boundary's number of atoms, in repeats of up to 2 coincidence cells, at the crystal's own composition. Most ran on the learned potential NEP89, and the learned potential PET-MAD ranked the best. The first two searches, which were independent, ended on the same energy. r²SCAN relaxed 4 candidates, and this is the lowest that ended soundly, or the simplest within 0.003 J/m² plus 0.7% of it. The cut is the weakest that the potential found among 82 flat and wavy ones, with the two weakest compared in r²SCAN.", "lab_check": "Our energies of conducting compounds' boundaries have no lab check, as we found no usable measurement.", "our_tests": "These are of samples from all our crystals. Of 62 boundaries searched again, about three times as long and from other seeds, 4 fell by 3 to 5% in energy and no other by over 1%. In 30, grains 1.7 times as thick changed the energy by 1.3% on average (at most 6.5%), and the excess volume by 0.03 Å (10% of its mean). Relaxing 13 again, with no symmetry and the program's own tolerances and test for saddles, left 12 within 0.5%, while one grain of the other transformed. On six, VASP's r²SCAN was within 3% of our DFT code's in the work of separation, and in the energy within 4%, or 0.003 J/m² for a twin of 0.02.", "doubts": ["Its work of separation is an upper bound, as a larger repeat or a further search may find a weaker cut.", "Some of these results are doubtful; see the notes after them."], "geometry": {"disorientation_deg": 60.0, "lower_grain's_directions": {"x": "[1-10]", "y": "[-1-1-2]"}, "r²SCAN_lattice_constants_A": [4.586, 4.586, 4.586], "in_series": ["the misorientation of the (111) twin, on other planes through [1-10], at 70.5° (the plane's inclination to (111))"]}, "boundary_energy_J_m2": {"r²SCAN": 2.075, "PBEsol": 2.442, "RPBE": 1.861}, "work_of_separation_J_m2": {"r²SCAN": 2.79, "PBEsol": 2.84, "RPBE": 2.16}, "agreement": "The methods agree on the sign of the boundary's energy, and span 28% of r²SCAN's value. The methods agree on the sign of the work of separation, and span 24% of r²SCAN's value.", "r²SCAN_plain_faces": {"about": "r²SCAN relaxed the perfect crystal's slab, 14 Å thick or more and in its smallest repeat, at the flat cut on this plane that the potential found weakest. Where the grains' planes differ, it's the mean of their two slabs. The work to those faces is the work of that cleaving less the boundary's energy.", "work_of_cleaving_the_perfect_crystal_J_m2": 4.86, "work_of_separation_to_those_faces_J_m2": 2.78}, "r²SCAN_form": {"about": "A bond joins unlike atoms within 2.87 Å, so any between like atoms go uncounted. An atom is disturbed if its nearest shells, of twelve or more atoms, lie, as a root mean square, over a tenth of the shortest bond from their places in either grain. A hole's radius is the distance from its middle to the nearest nucleus. Counts are for one boundary.", "excess_volume_A3_per_A2": 0.74, "repeat_in_coincidence_cells": 2, "repeat's_area_A2": 54.6, "the_boundary's_plane_is": "no mirror or glide plane", "disturbed_atoms_per_nm2": 51.2, "net_bonds_missing_per_nm2": 22.0, "bonds_cut_in_separation_per_nm2": 16.5, "shortest_distances_A": {"bicrystal": {"N–N": 3.09, "N–Zr": 2.14, "Zr–Zr": 3.1}, "bulk": {"N–N": 3.24, "N–Zr": 2.29, "Zr–Zr": 3.24}}, "roomiest_hole's_radius_A": {"bicrystal": 2.16, "bulk": 1.99}}, "r²SCAN_sites": {"about": "The 12 most disturbed of the boundary's unlike sites, and then the bulk's.", "columns": ["element", "height_over_the_boundary_A", "in_each_repeat", "bonds", "shortest_bond_A", "mean_bond_A", "voronoi_volume_A3", "bader_charge_e"], "rows": [["N", 0.41, 1, 4, 2.14, 2.17, 14.4, -1.8], ["N", 0.41, 1, 4, 2.14, 2.17, 14.4, -1.8], ["Zr", -0.71, 1, 5, 2.19, 2.28, 13.9, 2.01], ["Zr", 0.75, 1, 5, 2.18, 2.26, 13.8, 2.06], ["Zr", -0.87, 1, 4, 2.14, 2.25, 16.0, 1.54], ["Zr", -0.87, 1, 4, 2.14, 2.25, 15.9, 1.54], ["N", 1.24, 1, 5, 2.21, 2.27, 13.8, -1.88], ["N", 1.24, 1, 5, 2.22, 2.28, 13.9, -1.88], ["Zr", -0.89, 1, 4, 2.24, 2.27, 15.8, 1.37], ["Zr", -0.89, 1, 4, 2.23, 2.27, 15.7, 1.37], ["Zr", 1.74, 1, 5, 2.23, 2.29, 13.9, 1.65], ["N", 2.26, 1, 5, 2.22, 2.27, 13.9, -1.87], ["Zr", "bulk", null, 6, 2.29, 2.29, 12.1, 1.98], ["N", "bulk", null, 6, 2.29, 2.29, 12.1, -1.98]]}, "r²SCAN_other_forms": [{"repeat_in_coincidence_cells": 1, "boundary_energy_J_m2": 2.095, "excess_volume_A3_per_A2": 0.8}, {"repeat_in_coincidence_cells": 1, "boundary_energy_J_m2": 2.162, "excess_volume_A3_per_A2": 0.7}], "r²SCAN_structure": {"about": "The relaxed bicrystal, in Cartesian Å. One boundary lies at z = 14.42, and the other at about 0.", "cell": [[6.485, 0.0, 0.0], [-1.621, 8.425, 0.0], [0.01, 1.541, 28.836]], "atoms": ["Zr 0.80 0.51 0.25", "Zr 2.47 3.17 0.42", "Zr 5.63 3.18 0.42", "Zr 4.05 6.08 0.44", "Zr 0.81 6.08 0.44", "N 0.81 2.28 1.64", "N 0.76 7.92 1.72", "N 4.11 7.92 1.73", "N 2.44 5.16 1.77", "N -0.82 5.15 1.78", "N 4.05 2.42 1.78", "Zr 2.43 7.08 2.93", "Zr 5.66 1.37 2.94", "Zr 2.45 1.36 2.94", "Zr 0.81 4.19 2.98", "Zr 4.05 4.26 3.02", "Zr -0.81 6.99 3.02", "N 0.81 0.47 4.31", "N 0.82 6.08 4.33", "N 4.05 0.46 4.33", "N 5.68 3.27 4.33", "N 2.43 3.27 4.33", "N 4.04 6.11 4.35", "Zr 4.06 2.34 5.67", "Zr 4.06 7.96 5.68", "Zr 0.81 2.33 5.68", "Zr 0.81 7.97 5.68", "Zr 2.43 5.16 5.69", "Zr -0.81 5.13 5.71", "N 2.43 1.40 6.98", "N 5.67 1.40 6.98", "N 4.04 4.22 6.98", "N 0.82 4.21 6.98", "N -0.81 7.02 6.98", "N 2.43 7.03 6.99", "Zr 5.67 3.29 8.26", "Zr 2.44 3.26 8.27", "Zr 4.06 0.46 8.28", "Zr 4.05 6.10 8.29", "Zr 0.81 0.47 8.29", "Zr 0.81 6.09 8.30", "N 0.83 2.32 9.62", "N 2.43 5.16 9.63", "N 0.81 7.96 9.64", "N -0.81 5.15 9.64", "N 4.04 2.34 9.64", "N 4.05 7.96 9.65", "Zr 5.67 1.43 10.94", "Zr 0.82 4.17 10.94", "Zr 4.05 4.23 10.98", "Zr 2.42 7.06 11.02", "Zr -0.80 7.06 11.02", "Zr 2.44 1.35 11.03", "N 5.68 3.27 12.18", "N 0.81 6.01 12.18", "N 2.43 3.27 12.19", "N -0.86 8.93 12.24", "N 2.49 8.93 12.25", "N 4.06 6.15 12.33", "Zr 4.05 2.35 13.53", "Zr 0.81 2.34 13.53", "Zr -0.77 5.25 13.54", "Zr 2.39 5.26 13.55", "Zr 4.06 7.91 13.71", "N -0.79 6.96 14.83", "N 2.43 6.97 14.83", "Zr 0.81 8.40 15.17", "N 0.86 1.67 15.66", "N 4.01 1.67 15.66", "Zr 5.68 3.14 16.16", "Zr 2.43 3.23 16.17", "N 4.06 4.72 16.64", "N 0.82 4.73 16.68", "Zr -0.84 6.26 16.88", "Zr 2.47 6.28 16.88", "N 0.81 7.83 17.32", "N 4.06 7.78 17.51", "Zr -0.83 9.36 17.75", "Zr 2.46 9.37 17.76", "N 2.43 2.49 18.28", "N 5.68 2.50 18.30", "Zr 4.06 4.06 18.79", "Zr 0.81 4.06 18.80", "N -0.81 5.64 19.17", "N 2.44 5.64 19.18", "Zr 0.82 7.19 19.61", "Zr 4.06 7.17 19.66", "N 2.43 8.73 20.05", "N -0.80 8.72 20.06", "Zr 5.68 1.85 20.49", "Zr 2.44 1.86 20.51", "N 0.81 3.42 20.97", "N 4.06 3.41 21.01", "Zr 5.68 4.98 21.40", "Zr 2.44 4.98 21.40", "N 0.81 6.56 21.79", "N 4.06 6.55 21.83", "Zr 2.43 8.10 22.29", "Zr -0.80 8.12 22.31", "N 5.68 1.24 22.74", "N 2.44 1.24 22.75", "Zr 0.82 2.80 23.14", "Zr 4.06 2.77 23.20", "N 2.44 4.33 23.62", "N 5.68 4.32 23.63", "Zr 4.06 5.90 24.01", "Zr 0.81 5.91 24.01", "N -0.81 7.47 24.51", "N 2.44 7.47 24.52", "Zr 0.79 9.02 25.05", "Zr 4.08 9.03 25.05", "N 0.81 2.19 25.29", "N 4.06 2.13 25.48", "Zr 2.40 3.69 25.92", "Zr 5.71 3.71 25.93", "N 4.06 5.23 26.13", "N 0.81 5.24 26.16", "Zr 2.44 6.73 26.63", "Zr -0.81 6.83 26.64", "N 0.86 8.29 27.14", "N 4.02 8.30 27.14", "Zr 4.06 1.56 27.64", "N 2.45 2.99 27.98", "N 5.67 3.00 27.98"]}, "notes_on_the_results": {"doubts": ["Few or none of the search's random starts led straight to this form, so a lower one may well exist.", "In r²SCAN, PBEsol and RPBE the cleaved cell is spin-polarised."]}, "run_times": ["search for the boundary's low forms, on the learned potential NEP89 (in LAMMPS) and the learned potential PET-MAD, 2 runs: 296 to 506 s each on 16 vCPUs (AMD EPYC, Intel Xeon).", "r²SCAN relaxation of the bulk, in our DFT code (2 atoms): 17 s on 16 vCPUs (AMD EPYC).", "r²SCAN relaxation of one form of the boundary, with single points of it and of the perfect crystal, in our DFT code, 4 runs (56 to 124 atoms): 223 to 1,721 s each on 16 vCPUs (AMD EPYC, AMD EPYC 9755, Intel Xeon).", "r²SCAN single points of the bicrystal and the perfect crystal, in our DFT code (124 atoms): 855 s on 32 vCPUs (Intel Xeon).", "search for the weakest cut, on the learned potential PET-MAD (124 atoms): 144 s on 16 vCPUs (AMD EPYC).", "r²SCAN relaxation and single point of the cleaved cell, in our DFT code, 2 runs (124 atoms): 3,393 to 8,371 s each on 32 vCPUs (AMD EPYC, AMD EPYC 9755).", "PBEsol relaxation of the bulk, in our DFT code (2 atoms): 16 s on 16 vCPUs (AMD EPYC).", "PBEsol single points of the bicrystal and the perfect crystal, in our DFT code (124 atoms): 911 s on 16 vCPUs (Intel Xeon).", "PBEsol single point of the cleaved cell, in our DFT code (124 atoms): 1,345 s on 32 vCPUs (AMD EPYC).", "RPBE relaxation of the bulk, in our DFT code (2 atoms): 15 s on 16 vCPUs (AMD EPYC).", "RPBE single points of the bicrystal and the perfect crystal, in our DFT code (124 atoms): 538 s on 16 vCPUs (AMD EPYC).", "RPBE single point of the cleaved cell, in our DFT code (124 atoms): 2,131 s on 32 vCPUs (AMD EPYC 9755).", "r²SCAN single points of the bicrystal and the perfect crystal, in our DFT code, 2 runs (56 to 64 atoms): 1,226 to 1,332 s each on 16 vCPUs (Intel Xeon).", "search for the perfect crystal's weakest flat cut, on the learned potential PET-MAD (12 atoms): 19 s on 8 vCPUs (AMD EPYC).", "r²SCAN relaxation and single point of the cleaved cell, in our DFT code (12 atoms): 452 s on 8 vCPUs (Intel Xeon).", "r²SCAN relaxation and single point of the cleaved cell, in our DFT code (32 atoms): 713 s on 16 vCPUs (AMD EPYC)."]}